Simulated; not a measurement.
{"series": "Local modes of Si_Hf–Ta_Hf(+1) across hosts", "what_changes": "the host", "about": "These values are gathered from the members' own records, and the series may have further members that aren't given here. A pair of members is compared in the methods that have both. The methods disagree on it if two put it in opposite orders, each by more than any stated margin, and it's otherwise too close to tell if one is within that margin. Signs are counted likewise. A percentage is null where the mean size is within the margin. Agreement between methods doesn't show that they're right.", "quantities": [{"quantity": "the harmonic wavenumber of the highest local vibrational mode of the defect's light atoms and their neighbours, in cm⁻¹", "methods_and_checks": ["Plane-wave PAW DFT in VASP, by finite displacements, in cells of 64 to 224 sites. Each method relaxes the defect itself, on one fixed lattice. A mode counts as local only outside the host's phonon bands, so a defect with none may still vibrate faster than one whose mode lies in a gap between them. Another method's value is for the mode that is highest in r²SCAN, though it may not be that method's own highest. It's r²SCAN's value times their ratio, which may be from a smaller cell or fewer k-points. A small v is a vacancy. For modes of heavier atoms, r²SCAN passed a check against 45 measured lines in semiconductors, with none in an oxide. It found no mode for one. Its harmonic values of the rest were 2.0% off on average and 9% at worst, and its changes between defects in one host were 8% off, with the right sign in 269 of the 270 that were over 3%. HSE06 was about 2% off, and PBEsol and RPBE 3 to 4% too low."], "members": [{"member": "Hf₀.₅Zr₀.₅O₂ in hafnia's polar orthorhombic form, with Hf and Zr in alternate (001) planes", "note": "In r²SCAN it lies 13% above the host's phonon bands. The light atom with the largest share is Si (34%), which is nearest to O at 1.64 Å and O at 1.67 Å.", "r²SCAN": 885.0, "HSE06": 902.0, "PBEsol": 844.0, "RPBE": 828.0}, {"member": "monoclinic HfO₂", "note": "In r²SCAN it lies 15% above the host's phonon bands. The light atom with the largest share is Si (18%), which is nearest to O at 1.64 Å and O at 1.66 Å.", "r²SCAN": 947.0, "HSE06": 947.0, "PBEsol": 914.0, "RPBE": 928.0}, {"member": "polar orthorhombic HfO₂", "note": "In r²SCAN it lies 12% above the host's phonon bands. The light atom with the largest share is Si (25%), which is nearest to O at 1.65 Å and O at 1.67 Å. Its form may be metastable in r²SCAN.", "r²SCAN": 877.0, "HSE06": 896.0, "PBEsol": 815.0}], "agreement": {"margin": 10.0, "all methods": {"on_each_member's_sign": {"agree": 3, "disagree": 0}, "on_each_pair's_order": {"agree": 2, "disagree": 0, "too_close_to_tell": 1}}, "HSE06 against r²SCAN": {"on_each_member's_sign": {"agree": 3, "disagree": 0}, "on_each_pair's_order": {"agree": 2, "disagree": 0, "too_close_to_tell": 1}, "mean_difference": 12.0, "mean_absolute_difference_as_percent_of_the_mean_size": 1.3, "mean_absolute_difference_in_changes_between_members_as_percent_of_their_mean_size": 27.1}, "PBEsol against r²SCAN": {"on_each_member's_sign": {"agree": 3, "disagree": 0}, "on_each_pair's_order": {"agree": 2, "disagree": 0, "too_close_to_tell": 1}, "mean_difference": -45.3, "mean_absolute_difference_as_percent_of_the_mean_size": 5.0, "mean_absolute_difference_in_changes_between_members_as_percent_of_their_mean_size": 41.4}, "RPBE against r²SCAN": {"on_each_member's_sign": {"agree": 2, "disagree": 0}, "on_each_pair's_order": {"agree": 1, "disagree": 0}, "mean_difference": -38.0, "mean_absolute_difference_as_percent_of_the_mean_size": 4.1, "mean_absolute_difference_in_changes_between_members_as_percent_of_their_mean_size": 61.3}}}]}